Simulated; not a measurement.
{"series": "Adsorption of N2O on bixbyite Y₂O₃(111)", "what_changes": "how the surface is ended", "about": "These values are gathered from the members' own records, and the series may have further members that aren't given here. A pair of members is compared in the methods that have both. The methods disagree on it if two put it in opposite orders, each by more than any stated margin, and it's otherwise too close to tell if one is within that margin. Signs are counted likewise. A percentage is null where the mean size is within the margin. Agreement between methods doesn't show that they're right.", "quantities": [{"quantity": "adsorption energy, in eV", "methods_and_checks": ["Plane-wave PAW DFT, with one adsorbate in a periodic slab's cell. A learned potential proposed the poses, r²SCAN+rVV10 relaxed the best, and the other functionals took its lowest structure, which they relaxed again on metals and left as it was elsewhere, so another form may be lower in them. Each value is for the lowest structure found in which the adsorbate stays whole, counted from the clean slab and the free adsorbate, and is negative for binding. A member that reacted in every start, or in effect in its lowest structure, is missing. Reactions weren't searched for and no barrier was calculated, so a member with no remark on a lower product may be only metastable too. Members can also differ in their cell, as each one's coverage shows, and unlike surfaces in their slab's thickness and in how fully they're ended."], "members": [{"member": "bare bixbyite Y₂O₃(111)", "note": "0.5 per nm²; O bonded to the surface's Y at 2.82 Å", "r²SCAN+rVV10": -0.54, "rev-vdW-DF2": -0.44, "RPBE-D3": -0.38, "HSE06-D3": -0.53, "ωB97M-V": -0.64}, {"member": "fluorinated bixbyite Y₂O₃(111), with 3.1 bridging F per nm²", "note": "0.5 per nm²; O bonded to the surface's Y at 2.63 Å; its class is unchecked against measurements", "r²SCAN+rVV10": -0.46, "rev-vdW-DF2": -0.37, "RPBE-D3": -0.32, "HSE06-D3": -0.48, "ωB97M-V": -0.51}, {"member": "hydroxylated bixbyite Y₂O₃(111), with 3.1 bridging OH per nm²", "note": "0.5 per nm²; O bonded to the surface's Y at 2.75 Å; its class is unchecked against measurements", "r²SCAN+rVV10": -0.39, "rev-vdW-DF2": -0.27, "RPBE-D3": -0.18, "HSE06-D3": -0.35, "ωB97M-V": -0.38}], "agreement": {"margin": 0.05, "all methods": {"on_each_member's_sign": {"agree": 3, "disagree": 0}, "on_each_pair's_order": {"agree": 2, "disagree": 0, "too_close_to_tell": 1}}, "rev-vdW-DF2 against r²SCAN+rVV10": {"on_each_member's_sign": {"agree": 3, "disagree": 0}, "on_each_pair's_order": {"agree": 3, "disagree": 0}, "mean_difference": 0.103, "mean_absolute_difference_as_percent_of_the_mean_size": 22.3, "mean_absolute_difference_in_changes_between_members_as_percent_of_their_mean_size": 20.0}, "RPBE-D3 against r²SCAN+rVV10": {"on_each_member's_sign": {"agree": 3, "disagree": 0}, "on_each_pair's_order": {"agree": 3, "disagree": 0}, "mean_difference": 0.17, "mean_absolute_difference_as_percent_of_the_mean_size": 36.7, "mean_absolute_difference_in_changes_between_members_as_percent_of_their_mean_size": 46.7}, "HSE06-D3 against r²SCAN+rVV10": {"on_each_member's_sign": {"agree": 3, "disagree": 0}, "on_each_pair's_order": {"agree": 2, "disagree": 0, "too_close_to_tell": 1}, "mean_difference": 0.01, "mean_absolute_difference_as_percent_of_the_mean_size": 5.0, "mean_absolute_difference_in_changes_between_members_as_percent_of_their_mean_size": 40.0}, "ωB97M-V against r²SCAN+rVV10": {"on_each_member's_sign": {"agree": 3, "disagree": 0}, "on_each_pair's_order": {"agree": 3, "disagree": 0}, "mean_difference": -0.0467, "mean_absolute_difference_as_percent_of_the_mean_size": 11.5, "mean_absolute_difference_in_changes_between_members_as_percent_of_their_mean_size": 73.3}}}]}